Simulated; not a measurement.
{"series": "The 180° wall on (010), with the tetragonal pattern kept and the polar layers in register, moving so that each oxygen stays within its own tetrahedron of cations, in HfO₂ alloyed with Si, in arrangement 2", "what_changes": "the share of its Hf that is replaced", "about": "These values are gathered from the members' own records, and the series may have further members that aren't given here. A pair of members is compared in the methods that have both. The methods disagree on it if two put it in opposite orders, each by more than any stated margin, and it's otherwise too close to tell if one is within that margin. Signs are counted likewise. A percentage is null where the mean size is within the margin. Agreement between methods doesn't show that they're right.", "quantities": [{"quantity": "the wall's energy, in mJ/m²", "methods_and_checks": ["Plane-wave PAW DFT at 0 K in the DFT code. The structures are r²SCAN+rVV10's, and the other methods are single points on those, scaled to their own lattices. No directly measured wall energy was found to check these against."], "members": [{"member": "1.4%", "note": "As those two cells relaxed, 2 of their 36 rows moved by over a third of a reversal, so the walls aren't all flat.", "r²SCAN+rVV10": 357.0, "r²SCAN": 326.0, "PBEsol": 333.0, "LDA": 376.0, "HSE06": 313.0}, {"member": "4.2%", "note": "As those two cells relaxed, 3 of their 36 rows moved by over a third of a reversal, so the walls aren't all flat.", "r²SCAN+rVV10": 189.0, "r²SCAN": 174.0, "PBEsol": 197.0, "LDA": 215.0, "HSE06": 163.0}, {"member": "5.6%", "note": "As those two cells relaxed, 2 of their 36 rows moved by over a third of a reversal, so the walls aren't all flat.", "r²SCAN+rVV10": 160.0, "r²SCAN": 152.0, "PBEsol": 156.0, "LDA": 166.0, "HSE06": 145.0}, {"member": "8.3%", "note": "One of those two cells sheared by 0.7 Å, so a layer of it may have turned towards the monoclinic phase.", "r²SCAN+rVV10": 98.0, "r²SCAN": 93.0, "PBEsol": 106.0, "LDA": 113.0, "HSE06": 93.0}], "agreement": {"margin": 10.0, "all methods": {"on_each_member's_sign": {"agree": 4, "disagree": 0}, "on_each_pair's_order": {"agree": 6, "disagree": 0}}, "r²SCAN against r²SCAN+rVV10": {"on_each_member's_sign": {"agree": 4, "disagree": 0}, "on_each_pair's_order": {"agree": 6, "disagree": 0}, "mean_difference": -14.8, "mean_absolute_difference_as_percent_of_the_mean_size": 7.3, "mean_absolute_difference_in_changes_between_members_as_percent_of_their_mean_size": 10.5}, "PBEsol against r²SCAN+rVV10": {"on_each_member's_sign": {"agree": 4, "disagree": 0}, "on_each_pair's_order": {"agree": 6, "disagree": 0}, "mean_difference": -3.0, "mean_absolute_difference_as_percent_of_the_mean_size": 5.5, "mean_absolute_difference_in_changes_between_members_as_percent_of_their_mean_size": 13.4}, "LDA against r²SCAN+rVV10": {"on_each_member's_sign": {"agree": 4, "disagree": 0}, "on_each_pair's_order": {"agree": 6, "disagree": 0}, "mean_difference": 16.5, "mean_absolute_difference_as_percent_of_the_mean_size": 8.2, "mean_absolute_difference_in_changes_between_members_as_percent_of_their_mean_size": 7.9}, "HSE06 against r²SCAN+rVV10": {"on_each_member's_sign": {"agree": 4, "disagree": 0}, "on_each_pair's_order": {"agree": 6, "disagree": 0}, "mean_difference": -22.5, "mean_absolute_difference_as_percent_of_the_mean_size": 11.2, "mean_absolute_difference_in_changes_between_members_as_percent_of_their_mean_size": 15.9}}}, {"quantity": "the mean barrier to one step of the wall, in mJ/m²", "methods_and_checks": ["Plane-wave PAW DFT at 0 K in the DFT code. The structures are r²SCAN+rVV10's, and the other methods are single points on those, scaled to their own lattices. These barriers are for a periodic cell, and none has been checked against a measurement. In AlN eight defects' effects on one changed by 100% of their mean size, on average, in a cell of twice the area."], "members": [{"member": "1.4%", "note": "As those two cells relaxed, 2 of their 36 rows moved by over a third of a reversal, so the walls aren't all flat. The three steps happen to pass no Si.", "r²SCAN+rVV10": 84.0, "r²SCAN": 89.0, "PBEsol": 75.0, "HSE06": 80.0}, {"member": "4.2%", "note": "As those two cells relaxed, 3 of their 36 rows moved by over a third of a reversal, so the walls aren't all flat.", "r²SCAN+rVV10": 110.0, "r²SCAN": 106.0, "PBEsol": 101.0, "HSE06": 101.0}, {"member": "5.6%", "note": "As those two cells relaxed, 2 of their 36 rows moved by over a third of a reversal, so the walls aren't all flat.", "r²SCAN+rVV10": 113.0}, {"member": "8.3%", "note": "One of those two cells sheared by 0.7 Å, so a layer of it may have turned towards the monoclinic phase. Band 2 passes a form that lies at least 27 meV below both its ends (9% of its height), which the values leave out.", "r²SCAN+rVV10": 80.0}], "agreement": {"margin": 10.0, "all methods": {"on_each_member's_sign": {"agree": 2, "disagree": 0}, "on_each_pair's_order": {"agree": 1, "disagree": 0}}, "r²SCAN against r²SCAN+rVV10": {"on_each_member's_sign": {"agree": 2, "disagree": 0}, "on_each_pair's_order": {"agree": 1, "disagree": 0}, "mean_difference": 0.5, "mean_absolute_difference_as_percent_of_the_mean_size": 4.6, "mean_absolute_difference_in_changes_between_members_as_percent_of_their_mean_size": 34.6}, "PBEsol against r²SCAN+rVV10": {"on_each_member's_sign": {"agree": 2, "disagree": 0}, "on_each_pair's_order": {"agree": 1, "disagree": 0}, "mean_difference": -9.0, "mean_absolute_difference_as_percent_of_the_mean_size": 9.3, "mean_absolute_difference_in_changes_between_members_as_percent_of_their_mean_size": 0.0}, "HSE06 against r²SCAN+rVV10": {"on_each_member's_sign": {"agree": 2, "disagree": 0}, "on_each_pair's_order": {"agree": 1, "disagree": 0}, "mean_difference": -6.5, "mean_absolute_difference_as_percent_of_the_mean_size": 6.7, "mean_absolute_difference_in_changes_between_members_as_percent_of_their_mean_size": 19.2}}}]}